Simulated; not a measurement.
{"solid": "TaCl4", "about": "A crystal that was tested as a rival to conductors in their atomic layer deposition. It may be unstable, or no solid at these temperatures. It was relaxed from a database's structure, with no shaking. No other forms were searched, so this needn't be the lowest or the usual one.", "method": "Plane-wave PAW DFT, with no Hubbard U or spin–orbit coupling. rev-vdW-DF2 made the structures, and the other functionals are single points on those. Each energy had a search for lower electronic states, and is extrapolated to no smearing. optB88-vdW is close kin to rev-vdW-DF2, so their agreement shows little, and RPBE has no dispersion, which leaves layered and molecular crystals strained or unbound. Every functional's thermal terms come from rev-vdW-DF2's harmonic phonons (by phonopy), at a fixed volume, with no electronic, magnetic or configurational entropy. Melting, sublimation and other changes of phase are ignored.", "lab_check": "This sort of solid hasn't been checked against measurements here.", "formation_in_eV_an_atom": {"from": "solid Ta and Cl₂ as an ideal gas at 1 bar", "static_energy": {"rev-vdW-DF2": -1.485, "r²SCAN+rVV10": -1.626, "optB88-vdW": -1.568, "RPBE": -1.228}, "agreement_on_that": "The methods agree on the sign, and range over 0.40 eV an atom, or 27% of their mean.", "enthalpy_at_298_K": {"rev-vdW-DF2": -1.468, "r²SCAN+rVV10": -1.61, "optB88-vdW": -1.551, "RPBE": -1.212}, "free_energy_at_200_°C": {"rev-vdW-DF2": -1.154, "r²SCAN+rVV10": -1.295, "optB88-vdW": -1.237, "RPBE": -0.898}, "free_energy_at_300_°C": {"rev-vdW-DF2": -1.09, "r²SCAN+rVV10": -1.231, "optB88-vdW": -1.173, "RPBE": -0.833}, "free_energy_at_400_°C": {"rev-vdW-DF2": -1.027, "r²SCAN+rVV10": -1.168, "optB88-vdW": -1.11, "RPBE": -0.77}}, "in_rev-vdW-DF2": {"space_group": "C2/m (12)", "volume_in_Å³_an_atom": 24.7, "shortest_distances_in_Å": {"Cl–Cl": 3.318, "Cl–Ta": 2.312, "Ta–Ta": 2.975}, "structure": {"cell": {"a_Å": 6.825, "b_Å": 6.825, "c_Å": 8.232, "alpha": 125.237, "beta": 125.237, "gamma": 59.604}, "fractional_positions": "Ta 0.2808 0.7192 0.0000; Ta 0.7192 0.2808 0.0000; Cl 0.2258 0.7149 0.6933; Cl 0.2851 0.7742 0.3067; Cl 0.8126 0.8126 0.8434; Cl 0.1874 0.1874 0.1566; Cl 0.7159 0.7159 0.1800; Cl 0.2841 0.2841 0.8200; Cl 0.7149 0.2258 0.6933; Cl 0.7742 0.2851 0.3067"}, "phonons": {"atoms_in_the_supercell": 30, "highest_in_cm⁻¹_with_no_LO–TO_splitting": 391, "zero_point_energy_in_eV_an_atom": 0.035, "entropy_at_298_K_in_J/K_a_mole_of_formula_units": 166.1}}, "Kohn–Sham_gap_in_eV_on_the_k-mesh,_which_can_miss_the_band_edges_or_a_crossing": {"rev-vdW-DF2": 1.08, "r²SCAN+rVV10": 1.39, "optB88-vdW": 1.1, "RPBE": 1.14}, "run_times": ["rev-vdW-DF2 relaxation of a crystal (10 atoms): 12 s on 16 vCPUs (AMD EPYC).", "rev-vdW-DF2 single point, with a search for lower electronic states (10 atoms): 30 s on 16 vCPUs (AMD EPYC).", "r²SCAN+rVV10 single point, with a search for lower electronic states (10 atoms): 32 s on 16 vCPUs (AMD EPYC).", "optB88-vdW single point, with a search for lower electronic states (10 atoms): 32 s on 16 vCPUs (AMD EPYC).", "RPBE single point, with a search for lower electronic states (10 atoms): 19 s on 16 vCPUs (AMD EPYC).", "rev-vdW-DF2 forces for phonopy's finite displacements, in the DFT code (30 atoms): 69 s on 16 vCPUs (AMD EPYC)."]}